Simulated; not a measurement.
{"reaction": "WOF4 + AlI3 → WOF3I + AlFI2", "what": "Exchange of ligands in the gas: F on W changes places with I on the Al of AlI3.", "about": "One reaction of two uncharged molecules in the gas. The first is a precursor for atomic layer or chemical vapour deposition, a fragment of one or the product of its earlier exchanges, and the other a co-reactant, etchant, by-product or radical that it may meet. Such reactions run where doses overlap, and are only analogues of those on a surface. The reaction was listed by rule, so the same pair may react faster in another way, and its molecules may never have been made. Each is taken as a monomer, though some, such as BH3 and many of Al's, dimerise. Formulas show which atoms are joined, and no multiple bonds.", "method": {"program": "PySCF 2.15.1, in Gaussian basis sets with density fitting. Elements beyond Kr have scalar-relativistic core potentials, and lighter ones no relativity.", "search": "The learned potential OrbMol-v2 searched each molecule's shapes, conformers and spins. It sought the path from random guesses with the bonds half made, and by drawing the free molecules together, and followed each saddle down on both sides. Isomers of one complex are taken to interconvert freely.", "structures": "The lowest few forms of each molecule and the lowest path's saddles were relaxed in ωB97X-D3(BJ), in def2-TZVP with def2-SVP on C and H. So were that path's intermediates, and the reactants' complex and the deepest one where the potential binds them by over 34 kJ/mol, in one whole spin. That functional also gave the harmonic vibrations (by finite differences), the dipoles, the Mayer bond orders and the Hirshfeld charges, whose free atoms are spherical, spin-restricted Hartree–Fock ones. A structure that is marked as repeated is ωB97X-V's instead, as are its vibrations.", "energies": "Single points on those structures in def2-TZVPD, with no counterpoise correction. ωB97M-V is the main method, and each molecule has the spin that is lowest in it. Open shells are unrestricted, and so is a singlet saddle, pair's complex or molecule with a partly filled d shell, where ωB97X-D3(BJ) finds that lower. Those states were tested for stability only in that functional, from which the others start. The d⁰ molecules of Cr, Ru and Os were tested too, unless a doubt says otherwise, but are taken as open shells only where all four functionals prefer that by 8 kJ/mol or more, since exact exchange favours it. Other singlet molecules are restricted and untested. r²SCAN has no exact exchange, and usually puts barriers too low. Spin–orbit coupling is left out, but for the levels of free O, OH and halogen atoms, which are from separate first-order PBE0 runs in our DFT code.", "CCSD(T)": "On restricted Hartree–Fock orbitals with a frozen core, in def2-TZVPP, plus MP2's change on going to def2-QZVPP. It isn't extrapolated to a complete basis. Transition metals' outer s and p shells, and the d shells of Ga to Br and In to I, are correlated in these valence bases with no counterpoise correction, which overbinds their saddles and complexes (by up to 26 kJ/mol, or 39%, in a few tests in MP2).", "thermal_terms": "Ideal gases at 1 bar, of rigid rotors with unscaled harmonic vibrations, each in one conformer. The entropy of modes under about 100 cm⁻¹ is damped by Grimme's formula. All the methods share these terms.", "rates": "Transition-state theory from the free reactants over each saddle, with Eckart's tunnelling. That is in series with their meeting, as hard spheres 5 Å across, and with the products' parting, by detailed balance with such a meeting (or for a single product, with its falling apart at kT/h). They're forward rates, in the limit of high pressure, with any complex in a steady state. An error of 10 kJ/mol changes one eightfold at 300 °C. The shared entropies' error can be tenfold too, and isn't in the spread."}, "known_errors": ["Against measurements on small molecules, ωB97M-V missed three of our five marks. Its reaction enthalpies are off by 7 kJ/mol on average (8%) in 27 cases with no transition metal, which passed, and by 20 (24%) in 14 with one, which missed. Its 16 rates of abstraction are off threefold on average, which passed. Its 12 other rates are off twentyfold, and their changes between like cases by 106%, which missed. The worst are its only two of transition metals: Ti(NMe2)4 with NH3 is ten million times too slow, for no known reason, and Fe(CO)4 with H2, which changes spin, 20,000 times too fast. Its 20 activation energies are off by 7 kJ/mol (42%), which missed. In that order CCSD(T), which lacks that Ti case, is off by 6%, 16%, elevenfold, eightfold and 21%. Four more cases have no calculated rate. Nearly all the rates are of silanes and germanes, and none is of Mo, W, Ru, Rh or Ir, nor of an exchange between centres, a silylation, an addition to an oxo or a transfer of O.", "In 47 random cases with a rate, most of them small, a separate search from other random starts gave one over ten times higher in 1 (2%), by 300,000 times, and over ten times lower in 2.", "DFT refines only the potential's lowest saddle for a stage, unless that fails. "], "molecules": {"WOF4": {"spin": "singlet", "reacting_bonds": ["W–F 1.85 Å, order 1.02"], "charges_e": ["W +1.01"], "dipole_D": 0.39, "symmetry_number": 4}, "AlI3": {"spin": "singlet", "reacting_bonds": ["Al–I 2.43 Å, order 1.29"], "charges_e": ["Al +0.35"], "dipole_D": 0.01, "symmetry_number": 6}, "WOF3I": {"spin": "singlet", "reacting_bonds": ["W–I 2.61 Å, order 1.15"], "charges_e": ["W +0.86"], "dipole_D": 1.15, "symmetry_number": 1}, "AlFI2": {"spin": "singlet", "reacting_bonds": ["Al–F 1.64 Å, order 1.14"], "charges_e": ["Al +0.50"], "dipole_D": 0.93, "symmetry_number": 2}}, "reaction_enthalpy_at_298_K_kJ_mol": {"ωB97M-V": 7.8, "PW6B95-D3(BJ)": 2.7, "PBE0-D3(BJ)": 7.8, "r²SCAN-D4": 4.7, "CCSD(T)": 0.6, "range": "7.2 kJ/mol, of values near zero", "signs": "too near zero to tell"}, "of_which_zero_point_kJ_mol": -0.5, "reaction_entropy_at_298_K_J_mol_K": 24.5, "ωB97M-V_reaction_free_energy_at_1_bar_kJ_mol": {"100 °C": -1.6, "200 °C": -4.4, "300 °C": -7.2, "400 °C": -10.1}, "paths": [{"whole_spin": "singlet", "tries": 64, "path": "The lowest found. A lower one may exist.", "stages": [{"no_barrier": "On the potential the free products can fall together into the reactants' complex with no barrier. ωB97X-D3(BJ) single points at 18 places on that approach, from +1 to -112 kJ/mol over those molecules in their lowest spins, show none over 4 kJ/mol, though one between two of them wouldn't show, and that functional and basis tend to bind more than ωB97M-V does."}], "lowest_complexes_found": [{"what": "an intermediate with both the old and the new bonds, off the path that was found", "enthalpy_over_the_free_reactants_at_298_K_kJ_mol": {"ωB97M-V": -83.6, "PW6B95-D3(BJ)": -84.1, "PBE0-D3(BJ)": -76.7, "r²SCAN-D4": -77.5, "range": "7.4 kJ/mol, 9% of their mean size", "signs": "agree"}, "entropy_at_298_K_J_mol_K": -171.0, "parting": ["W–F 2.04 Å, order 0.48", "Al–I 2.56 Å, order 0.81"], "forming": ["W–I 2.98 Å, order 0.47", "Al–F 1.83 Å, order 0.57"], "charge_on_the_first_reactants_atoms_e": 0.04}]}], "rates": {"no_saddle": "The methods enter only by the reaction's free energy, so their agreement says nothing of the rate's error.", "°C": [100, 200, 300, 400], "log10_rate_constant_cm3_per_molecule_and_s": {"ωB97M-V": [-10.0, -9.8, -9.8, -9.7], "PW6B95-D3(BJ)": [-9.8, -9.8, -9.7, -9.7], "PBE0-D3(BJ)": [-10.0, -9.8, -9.8, -9.7], "r²SCAN-D4": [-9.9, -9.8, -9.7, -9.7], "CCSD(T)": [-9.8, -9.7, -9.7, -9.7], "range": [0.2, 0.1, 0.1, 0.0]}, "ωB97M-V_log10_chance_per_collision": [-0.2, -0.1, -0.1, -0.1], "ωB97M-V_limited_at_300_°C_by": "the reactants' meeting, so this is only a ceiling, and the need to line up can make the real rate far lower"}, "run_times": ["search over shapes, conformers and spins, with the learned potential OrbMol-v2, 4 runs (4 to 6 atoms): 13 to 26 s each on 4 vCPUs (AMD EPYC).", "ωB97X-D3(BJ) relaxations and vibrations, and single points in four functionals, in PySCF, 4 runs (4 to 6 atoms): 112 to 312 s each on 8 vCPUs (AMD EPYC).", "search for a reaction's path, with the learned potential OrbMol-v2 (10 atoms): 154 s on 16 vCPUs (Intel Xeon).", "ωB97X-D3(BJ) single points along a path, in PySCF (10 atoms): 644 s on 16 vCPUs (Intel Xeon).", "ωB97X-D3(BJ) relaxation of a complex, its vibrations, and single points in four functionals, in PySCF, 2 runs (10 atoms): 1,675 to 2,028 s each on 16 vCPUs (AMD EPYC).", "ωB97X-V relaxation of a complex, its vibrations, and single points in four functionals, in PySCF (10 atoms): 1,791 s on 32 vCPUs (AMD EPYC).", "CCSD(T) in a triple-zeta basis, and MP2 in that and a quadruple-zeta one, in PySCF, 3 runs (4 to 6 atoms): 117 to 486 s each on 8 vCPUs (AMD EPYC).", "CCSD(T) in a triple-zeta basis, and MP2 in that and a quadruple-zeta one, in PySCF (6 atoms): 618 s on 16 vCPUs (AMD EPYC)."]}